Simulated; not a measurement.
{"series": "Wet etching by NH₂O⁻, with 3 further water molecules: Ge–SiH₃, with OH or SiH₃ on the centre", "what_changes": "the number of SiH₃ groups on the centre", "about": "These values are gathered from the members' own records, and the series may have further members that aren't given here. A pair of members is compared in the methods that have both. The methods disagree on it if two put it in opposite orders, each by more than any stated margin, and it's otherwise too close to tell if one is within that margin. Signs are counted likewise. A percentage is null where the mean size is within the margin. Agreement between methods doesn't show that they're right.", "quantities": [{"quantity": "the free-energy barrier at 25 °C, in kJ/mol, as the largest rise from the separate reactants, their complex or an intermediate", "methods_and_checks": ["Each cluster is a free molecule, whose name gives the bond that breaks after a dash, or as atoms 1 and 2 of its SMILES, and one step's rate isn't a film's etch rate. The functionals' values are def2-TZVPD single points by PySCF 2.15.1, in SMD water unless another continuum is named, on B3LYP-D4's structures, which a learned potential proposed, and with B3LYP-D4's vibrations. Any CCSD(T) is Psi4 1.11's DLPNO, with MP2's correction to the basis limit and ωB97M-V's solvation. The separate reactants are the cluster alone, and the etchant with its waters, each at 1 mol/L but for water, which is pure. Every method's barrier is along the path whose top is the lowest found by ωB97M-V, though it may start from a minimum beside that path, and every method's highest free energy is on that same path, which needn't be the lowest by the other methods. These calculations missed their check against measurements. ωB97M-V's barriers are 13 kJ/mol (17%) off on average for molecules in water, and order 49 of 53 clearly different pairs rightly, but its differences are about as far off as the measured ones are large. Against films' etch rates it's 27 kJ/mol (30%) off for Si, Ge and their compounds, and 44 (54%) too low for metals' oxides. It orders only 24 of 35 clear pairs of films rightly, and wrongly makes nitride faster than silica in dilute HF, and Ge slower than Si in H₂O₂."], "members": [{"member": "Ge(OH)₃–SiH₃", "note": "Associative. Its record lists a doubt.", "ωB97M-V": 99.4, "PBE0-D3(BJ)": 105.7, "r²SCAN-D4": 105.9, "LC-ωPBE-D3(BJ)": 116.7, "ωB97M-V in C-PCM": 95.0}, {"member": "Ge(SiH₃)(OH)₂–SiH₃", "note": "Associative.", "ωB97M-V": 80.0, "PBE0-D3(BJ)": 87.7, "r²SCAN-D4": 89.1, "LC-ωPBE-D3(BJ)": 98.1, "ωB97M-V in C-PCM": 77.6}, {"member": "Ge(SiH₃)₂(OH)–SiH₃", "note": "Associative.", "ωB97M-V": 93.0, "PBE0-D3(BJ)": 99.7, "r²SCAN-D4": 98.3, "LC-ωPBE-D3(BJ)": 112.0, "ωB97M-V in C-PCM": 87.1}, {"member": "Ge(SiH₃)₃–SiH₃", "note": "Direct. Its record lists a doubt.", "ωB97M-V": 145.3, "PBE0-D3(BJ)": 158.3, "r²SCAN-D4": 157.2, "LC-ωPBE-D3(BJ)": 169.7, "ωB97M-V in C-PCM": 143.0}], "agreement": {"margin": 4.0, "all methods": {"on_each_member's_sign": {"agree": 4, "disagree": 0}, "on_each_pair's_order": {"agree": 6, "disagree": 0}}, "PBE0-D3(BJ) against ωB97M-V": {"on_each_member's_sign": {"agree": 4, "disagree": 0}, "on_each_pair's_order": {"agree": 6, "disagree": 0}, "mean_difference": 8.43, "mean_absolute_difference_as_percent_of_the_mean_size": 8.1, "mean_absolute_difference_in_changes_between_members_as_percent_of_their_mean_size": 10.4}, "r²SCAN-D4 against ωB97M-V": {"on_each_member's_sign": {"agree": 4, "disagree": 0}, "on_each_pair's_order": {"agree": 6, "disagree": 0}, "mean_difference": 8.2, "mean_absolute_difference_as_percent_of_the_mean_size": 7.9, "mean_absolute_difference_in_changes_between_members_as_percent_of_their_mean_size": 11.1}, "LC-ωPBE-D3(BJ) against ωB97M-V": {"on_each_member's_sign": {"agree": 4, "disagree": 0}, "on_each_pair's_order": {"agree": 6, "disagree": 0}, "mean_difference": 19.7, "mean_absolute_difference_as_percent_of_the_mean_size": 18.9, "mean_absolute_difference_in_changes_between_members_as_percent_of_their_mean_size": 11.0}, "ωB97M-V in C-PCM against ωB97M-V": {"on_each_member's_sign": {"agree": 4, "disagree": 0}, "on_each_pair's_order": {"agree": 6, "disagree": 0}, "mean_difference": -3.75, "mean_absolute_difference_as_percent_of_the_mean_size": 3.6, "mean_absolute_difference_in_changes_between_members_as_percent_of_their_mean_size": 6.3}}}, {"quantity": "the path's highest free energy above the separate reactants at 25 °C, in kJ/mol", "methods_and_checks": ["Each cluster is a free molecule, whose name gives the bond that breaks after a dash, or as atoms 1 and 2 of its SMILES, and one step's rate isn't a film's etch rate. The functionals' values are def2-TZVPD single points by PySCF 2.15.1, in SMD water unless another continuum is named, on B3LYP-D4's structures, which a learned potential proposed, and with B3LYP-D4's vibrations. Any CCSD(T) is Psi4 1.11's DLPNO, with MP2's correction to the basis limit and ωB97M-V's solvation. The separate reactants are the cluster alone, and the etchant with its waters, each at 1 mol/L but for water, which is pure. Every method's barrier is along the path whose top is the lowest found by ωB97M-V, though it may start from a minimum beside that path, and every method's highest free energy is on that same path, which needn't be the lowest by the other methods. These calculations missed their check against measurements. ωB97M-V's barriers are 13 kJ/mol (17%) off on average for molecules in water, and order 49 of 53 clearly different pairs rightly, but its differences are about as far off as the measured ones are large. Against films' etch rates it's 27 kJ/mol (30%) off for Si, Ge and their compounds, and 44 (54%) too low for metals' oxides. It orders only 24 of 35 clear pairs of films rightly, and wrongly makes nitride faster than silica in dilute HF, and Ge slower than Si in H₂O₂."], "members": [{"member": "Ge(OH)₃–SiH₃", "ωB97M-V": 94.9, "PBE0-D3(BJ)": 94.5, "r²SCAN-D4": 93.3, "LC-ωPBE-D3(BJ)": 112.0, "ωB97M-V in C-PCM": 78.9}, {"member": "Ge(SiH₃)(OH)₂–SiH₃", "ωB97M-V": 80.0, "PBE0-D3(BJ)": 85.4, "r²SCAN-D4": 83.7, "LC-ωPBE-D3(BJ)": 98.1, "ωB97M-V in C-PCM": 73.4}, {"member": "Ge(SiH₃)₂(OH)–SiH₃", "ωB97M-V": 93.0, "PBE0-D3(BJ)": 99.7, "r²SCAN-D4": 98.3, "LC-ωPBE-D3(BJ)": 112.0, "ωB97M-V in C-PCM": 87.1}, {"member": "Ge(SiH₃)₃–SiH₃", "ωB97M-V": 145.3, "PBE0-D3(BJ)": 158.3, "r²SCAN-D4": 157.2, "LC-ωPBE-D3(BJ)": 169.7, "ωB97M-V in C-PCM": 143.0}], "agreement": {"margin": 4.0, "all methods": {"on_each_member's_sign": {"agree": 4, "disagree": 0}, "on_each_pair's_order": {"agree": 5, "disagree": 0, "too_close_to_tell": 1}}, "PBE0-D3(BJ) against ωB97M-V": {"on_each_member's_sign": {"agree": 4, "disagree": 0}, "on_each_pair's_order": {"agree": 5, "disagree": 0, "too_close_to_tell": 1}, "mean_difference": 6.18, "mean_absolute_difference_as_percent_of_the_mean_size": 6.2, "mean_absolute_difference_in_changes_between_members_as_percent_of_their_mean_size": 21.0}, "r²SCAN-D4 against ωB97M-V": {"on_each_member's_sign": {"agree": 4, "disagree": 0}, "on_each_pair's_order": {"agree": 5, "disagree": 0, "too_close_to_tell": 1}, "mean_difference": 4.82, "mean_absolute_difference_as_percent_of_the_mean_size": 5.4, "mean_absolute_difference_in_changes_between_members_as_percent_of_their_mean_size": 21.3}, "LC-ωPBE-D3(BJ) against ωB97M-V": {"on_each_member's_sign": {"agree": 4, "disagree": 0}, "on_each_pair's_order": {"agree": 5, "disagree": 0, "too_close_to_tell": 1}, "mean_difference": 19.6, "mean_absolute_difference_as_percent_of_the_mean_size": 19.0, "mean_absolute_difference_in_changes_between_members_as_percent_of_their_mean_size": 11.5}, "ωB97M-V in C-PCM against ωB97M-V": {"on_each_member's_sign": {"agree": 4, "disagree": 0}, "on_each_pair's_order": {"agree": 5, "disagree": 0, "too_close_to_tell": 1}, "mean_difference": -7.7, "mean_absolute_difference_as_percent_of_the_mean_size": 7.5, "mean_absolute_difference_in_changes_between_members_as_percent_of_their_mean_size": 21.1}}}]}